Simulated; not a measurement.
{"formula": "MgHf2In3", "space_group": "Cmmm", "property": "orbital make-up of the electronic states", "method": {"name": "r²SCAN, with Löwdin's projections of the states", "program": "our DFT code", "known_error": "In our tests on 61 crystals, our DFT code and VASP agreed within 0.05 eV on a centre and 1 point on a share nine times in ten, but another choice of orbitals often changes a share by 10 to 60% of itself, and typically moves a centre by 0.1 eV, or by 0.3 for an early metal's d and 0.7 for a metal's p."}, "notes": ["Our DFT code projects the states on free atoms' orbitals, made orthogonal by Löwdin's method, and our own script averages over energy, so counts and shares are approximate.", "A shell's centre is the mean energy of the middle 80% of its filled states, over all its element's atoms, and its marks are the means around their 10% and 90% points. Its count includes its share of the bonds, so a formally empty shell has one too.", "Energies are from the Fermi level, and states are counted down to −17 eV. A shell may have gaps between its marks, so its centre is a mean and needn't be a level. Weight in a distant band can pull a mark far out, and the centre too.", "Densities of states are of both spins, and are converged to about 5%, except beside narrow peaks and in dips. Those at the Fermi level are averaged over about 0.1 eV, so beside a steep edge they take in its tail.", "The rest of the states lies in shells that aren't named, such as most elements' outer s, or in no orbital, as between the atoms. Most metals' empty p shells aren't projected on, so their neighbours' counts and shares take in part of that weight.", "These states are calculated without spin–orbit coupling, which would split Hf 5d and In 5p."], "structure": {"cell": {"a": 4.195, "b": 13.65, "c": 4.467}, "sites": [["Mg", "2a", 0, 0, 0], ["Hf", "4j", 0, 0.1633, 0.5], ["In", "2c", 0.5, 0, 0.5], ["In", "4i", 0, 0.3301, 0]], "relaxed_in": "r²SCAN", "starting_structure": "a guess, made by putting other elements into another crystal's structure, and relaxing or resizing it with learned potentials"}, "values": {"filled_shells": {"Hf 5d": {"electrons_per_atom": 3.3, "centre_eV": -1.95, "lower_mark_eV": -5.4, "upper_mark_eV": -0.5}, "In 5s": {"electrons_per_atom": 1.1, "centre_eV": -6.23, "lower_mark_eV": -8.8, "upper_mark_eV": -2.6}, "In 5p": {"electrons_per_atom": 2.4, "centre_eV": -3.25, "lower_mark_eV": -7.1, "upper_mark_eV": -1.0}}, "states_at_the_fermi_level_per_eV_per_atom": 0.33, "mean_states_per_eV_per_atom_in_ranges_from_the_fermi_level": {"−1.5 to 0 eV": 0.52, "−0.3 to 0 eV": 0.35, "0 to 0.3 eV": 0.34, "0 to 1.5 eV": 0.5}, "shares_at_the_fermi_level_percent": {"Hf 5d": 64, "In 5p": 26, "In 5s": 3, "the rest": 8}, "states_at_the_fermi_level_per_eV_per_atom_of_its_element": {"Hf 5d": 0.64, "In 5s": 0.018, "In 5p": 0.17}}, "ground_state": {"method": "r²SCAN", "program": "our DFT code", "energy_above_hull_meV_per_atom": 0, "magnetic_order": "none"}, "notes_on_the_results": {"notes": ["Within 1.5 eV of the Fermi level the density of states, per eV and atom and averaged over about 0.1 eV, is highest (0.82) at −1.05 eV. It stays above half of that from −2.93 to −0.73 eV, which reaches beyond those 1.5 eV. Within 1.5 eV of the Fermi level it is lowest (0.33) at the Fermi level."]}, "run_times": {"this_property": ["Our DFT code, r²SCAN single point with density of states (6 atoms, 648 k-points, 3,840-point k-mesh for the density of states): 25 s on 16 vCPUs (AMD EPYC)."]}}